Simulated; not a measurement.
{"series": "Adsorption of the chlorosilanes on Ge(100)-(2×1), with one OH and one H on each dimer, and every OH on the same side of the row, beyond DFT", "what_changes": "the number of Cl", "about": "These values are gathered from the members' own records, and the series may have further members that aren't given here. A pair of members is compared in the methods that have both. The methods disagree on it if two put it in opposite orders, each by more than any stated margin, and it's otherwise too close to tell if one is within that margin. Signs are counted likewise. A percentage is null where the mean size is within the margin. Agreement between methods doesn't show that they're right.", "quantities": [{"quantity": "adsorption energy, in eV", "methods_and_checks": ["Plane-wave PAW DFT, with one adsorbate in a periodic slab's cell. A learned potential proposed the poses, r²SCAN+rVV10 relaxed the best, and the other functionals took its lowest structure, which they relaxed again on metals and left as it was elsewhere, so another form may be lower in them. Each value is for the lowest structure found in which the adsorbate stays whole, counted from the clean slab and the free adsorbate, and is negative for binding. A member that reacted in every start, or in effect in its lowest structure, is missing. Reactions weren't searched for and no barrier was calculated, so a member with no remark on a lower product may be only metastable too. Members can also differ in their cell, as each one's coverage shows, and unlike surfaces in their slab's thickness and in how fully they're ended. The methods beyond DFT are single points on r²SCAN+rVV10's structures. The RPA takes the whole slab and PBEsol's orbitals, and rSE adds renormalised single excitations. A CCSD(T)-corrected value is RPA+rSE's on the slab, or failing that r²SCAN+rVV10's, plus CCSD(T)'s difference from it on a capped cluster."], "members": [{"member": "SiH4", "note": "0.8 per nm²; no bond to the surface; in r²SCAN+rVV10 its class is unchecked against measurements; in RPA+rSE its class is unchecked against measurements", "RPA+rSE": -0.34, "RPA": -0.23, "r²SCAN+rVV10": -0.31, "rev-vdW-DF2": -0.28, "RPBE-D3": -0.26, "HSE06-D3": -0.37, "ωB97M-V": -0.35}, {"member": "SiCl4", "note": "0.8 per nm²; Si bonded to the surface's O at 1.72 Å, hydrogen-bonded; the search also met a lower product of a reaction, at -1.51 eV in r²SCAN+rVV10; in r²SCAN+rVV10 its class is unchecked against measurements; in RPA+rSE its class is unchecked against measurements; a value beyond DFT has a doubt", "RPA+rSE": -0.56, "RPA": -0.29, "r²SCAN+rVV10": -0.51, "rev-vdW-DF2": -0.49, "RPBE-D3": -0.21, "HSE06-D3": -0.6, "ωB97M-V": -0.59}], "agreement": {"margin": 0.05, "all methods": {"on_each_member's_sign": {"agree": 2, "disagree": 0}, "on_each_pair's_order": {"agree": 0, "disagree": 0, "too_close_to_tell": 1}}, "RPA against RPA+rSE": {"on_each_member's_sign": {"agree": 2, "disagree": 0}, "on_each_pair's_order": {"agree": 1, "disagree": 0}, "mean_difference": 0.19, "mean_absolute_difference_as_percent_of_the_mean_size": 42.2, "mean_absolute_difference_in_changes_between_members_as_percent_of_their_mean_size": 72.7}, "r²SCAN+rVV10 against RPA+rSE": {"on_each_member's_sign": {"agree": 2, "disagree": 0}, "on_each_pair's_order": {"agree": 1, "disagree": 0}, "mean_difference": 0.04, "mean_absolute_difference_as_percent_of_the_mean_size": 8.9, "mean_absolute_difference_in_changes_between_members_as_percent_of_their_mean_size": 9.1}, "rev-vdW-DF2 against RPA+rSE": {"on_each_member's_sign": {"agree": 2, "disagree": 0}, "on_each_pair's_order": {"agree": 1, "disagree": 0}, "mean_difference": 0.065, "mean_absolute_difference_as_percent_of_the_mean_size": 14.4, "mean_absolute_difference_in_changes_between_members_as_percent_of_their_mean_size": 4.5}, "RPBE-D3 against RPA+rSE": {"on_each_member's_sign": {"agree": 2, "disagree": 0}, "on_each_pair's_order": {"agree": 0, "disagree": 0, "too_close_to_tell": 1}, "mean_difference": 0.215, "mean_absolute_difference_as_percent_of_the_mean_size": 47.8, "mean_absolute_difference_in_changes_between_members_as_percent_of_their_mean_size": 122.7}, "HSE06-D3 against RPA+rSE": {"on_each_member's_sign": {"agree": 2, "disagree": 0}, "on_each_pair's_order": {"agree": 1, "disagree": 0}, "mean_difference": -0.035, "mean_absolute_difference_as_percent_of_the_mean_size": 7.8, "mean_absolute_difference_in_changes_between_members_as_percent_of_their_mean_size": 4.5}, "ωB97M-V against RPA+rSE": {"on_each_member's_sign": {"agree": 2, "disagree": 0}, "on_each_pair's_order": {"agree": 1, "disagree": 0}, "mean_difference": -0.02, "mean_absolute_difference_as_percent_of_the_mean_size": 4.4, "mean_absolute_difference_in_changes_between_members_as_percent_of_their_mean_size": 9.1}}}]}